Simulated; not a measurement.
{"series": "Thermal ALD on Rh(211) from Rh(CH2CHCH2)(CO)2", "what_changes": "the co-reactant", "about": "These values are gathered from the members' own records, and the series may have further members that aren't given here. A pair of members is compared in the methods that have both. The methods disagree on it if two put it in opposite orders, each by more than any stated margin, and it's otherwise too close to tell if one is within that margin. Signs are counted likewise. A percentage is null where the mean size is within the margin. Agreement between methods doesn't show that they're right.", "quantities": [{"quantity": "the lowest temperature at which the film grows, limited or not, in K", "methods_and_checks": ["Our own mean-field simulations of thermal ALD on one face of the film, every 25 °C from 50 to 650 °C, with rate constants from plane-wave DFT: rev-vdW-DF2's structures and vibrations, and each functional's single points. Doses are 10 Pa of the precursor for 2 s and 100 Pa of each co-reactant for 10 s. optB88-vdW is close kin to rev-vdW-DF2, and RPBE has no dispersion, which can give a molecule a false barrier to landing. The model has only the film's own surface and buries free carbon only where a quantity says so, so it can miss the decomposition that ends a real window. It assumes that by-products never return, so that an uphill cycle can run, that a dose of Si or B limits itself, and that just one layer of a compound film can react in a cycle, and mixes freely. It also assumes that H and a co-reactant's own species don't crowd the precursor's, though in DFT's layers they do. Many windows rest on that, so a note gives rev-vdW-DF2's value with shared crowding where it differs. Each cycle has its own list of steps, whose choice can change a carbon-bearing precursor's growth hundreds of times, and decide whether there is any. A full layer can jam, since a step's products need their whole size in it, which can give a false lack of growth. Growth can be very sensitive to those sizes: making one residue 7% smaller cut one cycle's a hundredfold, and giving fragments that differ only in H their own sizes, in place of one, moved some onsets by over 200 K, in several functionals alike. Growth counts as the film's where it's near its composition, the precursor doesn't go on depositing with its residues, and no one foreign solid stays favoured, with over one atom a nm² of its foreign elements on the face, through all the doses (in unlimited growth, the precursor's) of the last cycle, or of most of the last ones where they swing. One usually is after some dose, so a real film may be impure. Growth doesn't count as self-limited where a longer dose of the precursor, or of a co-reactant with Al or Zn, was found to raise the deposit steeply, to several layers. All four functionals put every checked deposition from a halide, a carbonyl or RuO4 too far uphill, by about half of its enthalpy's mean size, so a lack of growth, or etching, may be false even where they agree. This model missed our pass mark against published processes (70% of each outcome right, and temperatures within 50 K, better than guessing their median and 75% in order). So did an earlier version, whose cases guided its changes. It ran at its own doses, on flat faces, and is fitted to no case, but wasn't built blind to any. Growth counted, self-limited or not, at any temperature that the paper tried, unless one foreign solid stayed favoured. The figures are rev-vdW-DF2's. Its new cases are too few for a pass. Of 6 processes that grew the metal, it grew it in 3, but all of those are just old cases with one more dose. In 6 that grew an oxide or a nitride, it grew no metal, but nothing else either. For 7 precursors, its temperatures of decomposition were a mean 219 K from the published ones (42% of the absolute temperature; +162 K with its sign), or 120 K (23%; +40 K) if their carbon can become graphite, against 85 K for guessing their median. Many of the published ones are only upper bounds, and one is disputed. On the old cases, which are no test of the changes, it grew the metal in 19 of the 24 that did (RPBE in 4, and rev-vdW-DF2 in 2 if every adsorbate crowds every other), and wrongly in 3 of the 11 that didn't. It was off by 78 K (16%; +58 K) in 18 lowest reported temperatures of growth, against 47 K for guessing, and by 267 K (50%; +255 K) in 8 of decomposition, or 126 K (24%; +37 K) with graphite, against 86 K. Temperatures outside 50 to 650 °C count as those ends, and without graphite 9 of the 15 precursors didn't decompose below 650 °C. Most of the processes that grew the metal burn the ligands of Ru, Rh or Ir, and none confirms the model's growth from a chloride, or of a silicide or an aluminide. The model also missed our pass mark on published processes for Co, Cu, Ni, Pt, W and four nitrides, with no silicide or aluminide among them. They were listed beforehand, but the model was then changed after runs on closely related cycles, and a few weren't calculated. In rev-vdW-DF2 it grew the metal in 13 of 15 that did (7 if every adsorbate crowds every other, and 4 in RPBE), though two of those were only a Cu precursor's own decomposition. The count stayed at 13 until more of nitrogen's steps were added, which made it 14, but that came after these results had been seen, so the gain is no test. It grew the metal in just 2 of 12 more that had been set aside as poorer tests. It grew a conducting nitride in 2 of 10 that did, and only from 450 °C. Of 28 that gave an oxide, another nitride or nothing, it wrongly grew the conductor in 11 (4 with that crowding), and nothing in 14. With O₂ or O₃ as the only co-reactant, all 12 processes of Co, Cu, Ni and W really gave oxides, but it gave the metal in 7. It was off by a mean 122 K (23% of the absolute temperature; +89 K with its sign) in 11 lowest reported temperatures of growth, most of all on the nitrides, against 79 K for guessing their median. In 11 temperatures of decomposition, many only bounds and none on Cu or Ni, it was off by 264 K (51%; +264 K), or 135 K (26%; +84 K) with graphite, against 66 K. Those figures count as 650 °C the 2 that didn't grow below that, and the 7 that didn't decompose (1 with graphite)."], "members": [{"member": "CH3OH", "note": "None up to 923 K in rev-vdW-DF2, r²SCAN+rVV10, optB88-vdW and RPBE. The cycles already deposit from 698 K in rev-vdW-DF2 (solid C), 698 K in r²SCAN+rVV10 (solid C), 548 K in optB88-vdW (solid C) and 723 K in RPBE (solid C), and only the favouring of that solid keeps this from counting. How much of it would form wasn't calculated. In the model all sites are alike, and each fragment and top has the best place that was found, so on this face every site can act as the step's edge, and the terraces have no paths of their own. As the precursor lands, a ligand already lets go of much of its hold on the metal, so its binding includes that, and its first barriers aren't those of the whole molecule. Whether a search finds such a form is partly chance, and can make similar precursors' binding differ by over 2 eV. The precursor's carbon has no sink in the model's main runs, so any that stays shuts the face, and limits the growth by assumption. A lack of deposition by the precursor alone, or a window's upper end, is therefore no sign that it's stable. In the other limit, if its carbon can also become graphite with no barrier, which may be too easy, the precursor alone first goes on depositing at 200 °C in rev-vdW-DF2. Only bare C atoms and chains become graphite, so any other fragments can jam the face, and delay that by over 100 K."}, {"member": "H2", "note": "Perhaps lower in rev-vdW-DF2, r²SCAN+rVV10, optB88-vdW and RPBE. At 250 °C rev-vdW-DF2 favours solid C after Rh(CH2CHCH2)(CO)2, by 1.11 eV an atom. The model keeps such atoms on top, for another dose to remove, so a real film may be less pure, or that solid. In the model all sites are alike, and each fragment and top has the best place that was found, so on this face every site can act as the step's edge, and the terraces have no paths of their own. As the precursor lands, a ligand already lets go of much of its hold on the metal, so its binding includes that, and its first barriers aren't those of the whole molecule. Whether a search finds such a form is partly chance, and can make similar precursors' binding differ by over 2 eV. The precursor's carbon has no sink in the model's main runs, so any that stays shuts the face, and limits the growth by assumption. A lack of deposition by the precursor alone, or a window's upper end, is therefore no sign that it's stable. In the other limit, if its carbon can also become graphite with no barrier, which may be too easy, the precursor alone first goes on depositing at 200 °C in rev-vdW-DF2. Only bare C atoms and chains become graphite, so any other fragments can jam the face, and delay that by over 100 K.", "rev-vdW-DF2": 323.0, "r²SCAN+rVV10": 323.0, "optB88-vdW": 323.0, "RPBE": 323.0}, {"member": "H2O", "note": "With shared crowding, none. The cycles already deposit from 448 K in rev-vdW-DF2 (solid C), 448 K in r²SCAN+rVV10 (solid C) and 423 K in RPBE (solid C), and only the favouring of that solid keeps this from counting. How much of it would form wasn't calculated. At 300 °C rev-vdW-DF2 favours solid C after Rh(CH2CHCH2)(CO)2, by 1.20 eV an atom. The model keeps such atoms on top, for another dose to remove, so a real film may be less pure, or that solid. In the model all sites are alike, and each fragment and top has the best place that was found, so on this face every site can act as the step's edge, and the terraces have no paths of their own. As the precursor lands, a ligand already lets go of much of its hold on the metal, so its binding includes that, and its first barriers aren't those of the whole molecule. Whether a search finds such a form is partly chance, and can make similar precursors' binding differ by over 2 eV. The precursor's carbon has no sink in the model's main runs, so any that stays shuts the face, and limits the growth by assumption. A lack of deposition by the precursor alone, or a window's upper end, is therefore no sign that it's stable. In the other limit, if its carbon can also become graphite with no barrier, which may be too easy, the precursor alone first goes on depositing at 200 °C in rev-vdW-DF2. Only bare C atoms and chains become graphite, so any other fragments can jam the face, and delay that by over 100 K.", "rev-vdW-DF2": 473.0, "r²SCAN+rVV10": 498.0, "optB88-vdW": 498.0, "RPBE": 548.0}, {"member": "HCOOH", "note": "With shared crowding, none. The cycles already deposit from 473 K in rev-vdW-DF2 (solid C), 473 K in r²SCAN+rVV10 (solid C), 473 K in optB88-vdW (solid C) and 673 K in RPBE (solid C), and only the favouring of that solid keeps this from counting. How much of it would form wasn't calculated. At 375 °C rev-vdW-DF2 favours solid C after Rh(CH2CHCH2)(CO)2, by 1.14 eV an atom. The model keeps such atoms on top, for another dose to remove, so a real film may be less pure, or that solid. In the model all sites are alike, and each fragment and top has the best place that was found, so on this face every site can act as the step's edge, and the terraces have no paths of their own. As the precursor lands, a ligand already lets go of much of its hold on the metal, so its binding includes that, and its first barriers aren't those of the whole molecule. Whether a search finds such a form is partly chance, and can make similar precursors' binding differ by over 2 eV. The precursor's carbon has no sink in the model's main runs, so any that stays shuts the face, and limits the growth by assumption. A lack of deposition by the precursor alone, or a window's upper end, is therefore no sign that it's stable. In the other limit, if its carbon can also become graphite with no barrier, which may be too easy, the precursor alone first goes on depositing at 200 °C in rev-vdW-DF2. Only bare C atoms and chains become graphite, so any other fragments can jam the face, and delay that by over 100 K. Growth counts as self-limited at 600 to 650 °C in RPBE, though it's unlimited at a lower temperature. Only thresholds tell the two apart, so it may still rise in step with the dose.", "rev-vdW-DF2": 623.0, "r²SCAN+rVV10": 623.0, "optB88-vdW": 598.0, "RPBE": 898.0}, {"member": "N2H4", "note": "With shared crowding, none. The cycles already deposit from 348 K in rev-vdW-DF2 (solid C), 373 K in r²SCAN+rVV10 (solid C), 348 K in optB88-vdW (solid C) and 323 K in RPBE (solid C), and only the favouring of that solid keeps this from counting. How much of it would form wasn't calculated. At 375 °C rev-vdW-DF2 favours solid C after Rh(CH2CHCH2)(CO)2, by 1.14 eV an atom. The model keeps such atoms on top, for another dose to remove, so a real film may be less pure, or that solid. In the model all sites are alike, and each fragment and top has the best place that was found, so on this face every site can act as the step's edge, and the terraces have no paths of their own. As the precursor lands, a ligand already lets go of much of its hold on the metal, so its binding includes that, and its first barriers aren't those of the whole molecule. Whether a search finds such a form is partly chance, and can make similar precursors' binding differ by over 2 eV. The precursor's carbon has no sink in the model's main runs, so any that stays shuts the face, and limits the growth by assumption. A lack of deposition by the precursor alone, or a window's upper end, is therefore no sign that it's stable. In the other limit, if its carbon can also become graphite with no barrier, which may be too easy, the precursor alone first goes on depositing at 200 °C in rev-vdW-DF2. Only bare C atoms and chains become graphite, so any other fragments can jam the face, and delay that by over 100 K.", "rev-vdW-DF2": 598.0, "r²SCAN+rVV10": 573.0, "optB88-vdW": 523.0, "RPBE": 548.0}, {"member": "NH3", "note": "None up to 923 K in optB88-vdW. With shared crowding, none. The cycles already deposit from 373 K in rev-vdW-DF2 (solid C), 423 K in r²SCAN+rVV10 (solid C), 373 K in optB88-vdW (solid C) and 423 K in RPBE (solid C), and only the favouring of that solid keeps this from counting. How much of it would form wasn't calculated. At 375 °C rev-vdW-DF2 favours solid C after Rh(CH2CHCH2)(CO)2, by 1.14 eV an atom. The model keeps such atoms on top, for another dose to remove, so a real film may be less pure, or that solid. In the model all sites are alike, and each fragment and top has the best place that was found, so on this face every site can act as the step's edge, and the terraces have no paths of their own. As the precursor lands, a ligand already lets go of much of its hold on the metal, so its binding includes that, and its first barriers aren't those of the whole molecule. Whether a search finds such a form is partly chance, and can make similar precursors' binding differ by over 2 eV. The precursor's carbon has no sink in the model's main runs, so any that stays shuts the face, and limits the growth by assumption. A lack of deposition by the precursor alone, or a window's upper end, is therefore no sign that it's stable. In the other limit, if its carbon can also become graphite with no barrier, which may be too easy, the precursor alone first goes on depositing at 200 °C in rev-vdW-DF2. Only bare C atoms and chains become graphite, so any other fragments can jam the face, and delay that by over 100 K.", "rev-vdW-DF2": 623.0, "r²SCAN+rVV10": 673.0, "RPBE": 623.0}, {"member": "O2", "note": "With shared crowding, none. The cycles already deposit from 473 K in rev-vdW-DF2 (solid RhO2), 473 K in optB88-vdW (solid RhO2) and 448 K in RPBE (solid C), and only the favouring of that solid keeps this from counting. How much of it would form wasn't calculated. At 350 °C rev-vdW-DF2 favours solid C after Rh(CH2CHCH2)(CO)2, by 1.16 eV an atom; and RhO2 after O2, by 0.39 eV an atom. The model keeps such atoms on top, for another dose to remove, so a real film may be less pure, or that solid. In the model all sites are alike, and each fragment and top has the best place that was found, so on this face every site can act as the step's edge, and the terraces have no paths of their own. As the precursor lands, a ligand already lets go of much of its hold on the metal, so its binding includes that, and its first barriers aren't those of the whole molecule. Whether a search finds such a form is partly chance, and can make similar precursors' binding differ by over 2 eV. The precursor's carbon has no sink in the model's main runs, so any that stays shuts the face, and limits the growth by assumption. A lack of deposition by the precursor alone, or a window's upper end, is therefore no sign that it's stable. In the other limit, if its carbon can also become graphite with no barrier, which may be too easy, the precursor alone first goes on depositing at 200 °C in rev-vdW-DF2. Only bare C atoms and chains become graphite, so any other fragments can jam the face, and delay that by over 100 K. RhO2 leaves as fast as its vapour pressure in the model allows at 350 to 425 °C in RPBE. That rate is an upper bound, and the pressure can be several powers of ten off, so any etching, onset or end of growth there is unsure. Growth counts as self-limited at 325 to 425 °C in RPBE, though it's unlimited at a lower temperature. Only thresholds tell the two apart, so it may still rise in step with the dose. At 200 °C in optB88-vdW the cycles don't settle, but swing, and their mean is given. Such swings need the model's uniform layer, and may not be real. In rev-vdW-DF2 at 50 to 75 and 325 to 650 °C the cycles leave over 1.5 units of adsorbed oxide on each nm². It's crowded by its footprint, a rough rule on which the growth can depend strongly. Near or below the simulated amounts of O*, DFT's layers rebuild the face or react, so their saturation is unsure, and a real face may go on reacting.", "rev-vdW-DF2": 548.0, "r²SCAN+rVV10": 423.0, "optB88-vdW": 573.0, "RPBE": 473.0}, {"member": "O2 and then H2", "note": "Perhaps lower in rev-vdW-DF2, r²SCAN+rVV10, optB88-vdW and RPBE. At 225 °C rev-vdW-DF2 favours solid C after Rh(CH2CHCH2)(CO)2, by 1.05 eV an atom; and RhO2 after O2, by 0.50 eV an atom. The model keeps such atoms on top, for another dose to remove, so a real film may be less pure, or that solid. In the model all sites are alike, and each fragment and top has the best place that was found, so on this face every site can act as the step's edge, and the terraces have no paths of their own. As the precursor lands, a ligand already lets go of much of its hold on the metal, so its binding includes that, and its first barriers aren't those of the whole molecule. Whether a search finds such a form is partly chance, and can make similar precursors' binding differ by over 2 eV. The precursor's carbon has no sink in the model's main runs, so any that stays shuts the face, and limits the growth by assumption. A lack of deposition by the precursor alone, or a window's upper end, is therefore no sign that it's stable. In the other limit, if its carbon can also become graphite with no barrier, which may be too easy, the precursor alone first goes on depositing at 200 °C in rev-vdW-DF2. Only bare C atoms and chains become graphite, so any other fragments can jam the face, and delay that by over 100 K. RhO2 leaves as fast as its vapour pressure in the model allows at 350 to 425 °C in RPBE. That rate is an upper bound, and the pressure can be several powers of ten off, so any etching, onset or end of growth there is unsure. Such swings need the model's uniform layer, and may not be real. Near or below the simulated amounts of O*, DFT's layers rebuild the face or react, so their saturation is unsure, and a real face may go on reacting.", "rev-vdW-DF2": 323.0, "r²SCAN+rVV10": 323.0, "optB88-vdW": 323.0, "RPBE": 323.0}, {"member": "O3", "note": "With shared crowding, none. At 300 °C rev-vdW-DF2 favours solid C after Rh(CH2CHCH2)(CO)2, by 1.19 eV an atom; and RhO2 after O3, by 0.99 eV an atom. The model keeps such atoms on top, for another dose to remove, so a real film may be less pure, or that solid. In the model all sites are alike, and each fragment and top has the best place that was found, so on this face every site can act as the step's edge, and the terraces have no paths of their own. As the precursor lands, a ligand already lets go of much of its hold on the metal, so its binding includes that, and its first barriers aren't those of the whole molecule. Whether a search finds such a form is partly chance, and can make similar precursors' binding differ by over 2 eV. The precursor's carbon has no sink in the model's main runs, so any that stays shuts the face, and limits the growth by assumption. A lack of deposition by the precursor alone, or a window's upper end, is therefore no sign that it's stable. In the other limit, if its carbon can also become graphite with no barrier, which may be too easy, the precursor alone first goes on depositing at 200 °C in rev-vdW-DF2. Only bare C atoms and chains become graphite, so any other fragments can jam the face, and delay that by over 100 K. RhO2 leaves as fast as its vapour pressure in the model allows at 375 to 650 °C in RPBE. That rate is an upper bound, and the pressure can be several powers of ten off, so any etching, onset or end of growth there is unsure. Growth counts as self-limited at 325 to 400 °C in RPBE, though it's unlimited at a lower temperature. Only thresholds tell the two apart, so it may still rise in step with the dose. It's crowded by its footprint, a rough rule on which the growth can depend strongly. Near or below the simulated amounts of O*, DFT's layers rebuild the face or react, so their saturation is unsure, and a real face may go on reacting.", "rev-vdW-DF2": 473.0, "r²SCAN+rVV10": 473.0, "optB88-vdW": 473.0, "RPBE": 423.0}, {"member": "O3 and then H2", "note": "Perhaps lower in rev-vdW-DF2, r²SCAN+rVV10 and RPBE. With shared crowding, 523 K. The cycles already deposit from 323 K in optB88-vdW (solid C), and only the favouring of that solid keeps this from counting. How much of it would form wasn't calculated. At 225 °C rev-vdW-DF2 favours solid C after Rh(CH2CHCH2)(CO)2, by 1.05 eV an atom; and RhO2 after O3, by 1.13 eV an atom. The model keeps such atoms on top, for another dose to remove, so a real film may be less pure, or that solid. In the model all sites are alike, and each fragment and top has the best place that was found, so on this face every site can act as the step's edge, and the terraces have no paths of their own. As the precursor lands, a ligand already lets go of much of its hold on the metal, so its binding includes that, and its first barriers aren't those of the whole molecule. Whether a search finds such a form is partly chance, and can make similar precursors' binding differ by over 2 eV. The precursor's carbon has no sink in the model's main runs, so any that stays shuts the face, and limits the growth by assumption. A lack of deposition by the precursor alone, or a window's upper end, is therefore no sign that it's stable. In the other limit, if its carbon can also become graphite with no barrier, which may be too easy, the precursor alone first goes on depositing at 200 °C in rev-vdW-DF2. Only bare C atoms and chains become graphite, so any other fragments can jam the face, and delay that by over 100 K. RhO2 leaves as fast as its vapour pressure in the model allows at 375 to 650 °C in RPBE. That rate is an upper bound, and the pressure can be several powers of ten off, so any etching, onset or end of growth there is unsure. At 175 °C in optB88-vdW; 175 °C in RPBE the cycles don't settle, but swing, and their mean is given. Such swings need the model's uniform layer, and may not be real.", "rev-vdW-DF2": 323.0, "r²SCAN+rVV10": 323.0, "optB88-vdW": 348.0, "RPBE": 323.0}], "agreement": {"all methods but RPBE": {"on_each_member's_sign": {"agree": 9, "disagree": 0}, "on_each_pair's_order": {"agree": 24, "disagree": 3, "too_close_to_tell": 9}}, "all methods": {"on_each_member's_sign": {"agree": 9, "disagree": 0}, "on_each_pair's_order": {"agree": 24, "disagree": 4, "too_close_to_tell": 8}}, "r²SCAN+rVV10 against rev-vdW-DF2": {"on_each_member's_sign": {"agree": 9, "disagree": 0}, "on_each_pair's_order": {"agree": 27, "disagree": 2, "too_close_to_tell": 7}, "mean_difference": -8.33, "mean_absolute_difference_as_percent_of_the_mean_size": 5.2, "mean_absolute_difference_in_changes_between_members_as_percent_of_their_mean_size": 31.2}, "optB88-vdW against rev-vdW-DF2": {"on_each_member's_sign": {"agree": 8, "disagree": 0}, "on_each_pair's_order": {"agree": 20, "disagree": 1, "too_close_to_tell": 7}, "mean_difference": -3.12, "mean_absolute_difference_as_percent_of_the_mean_size": 4.8, "mean_absolute_difference_in_changes_between_members_as_percent_of_their_mean_size": 24.7}, "RPBE against rev-vdW-DF2": {"on_each_member's_sign": {"agree": 9, "disagree": 0}, "on_each_pair's_order": {"agree": 27, "disagree": 1, "too_close_to_tell": 8}, "mean_difference": 19.4, "mean_absolute_difference_as_percent_of_the_mean_size": 12.2, "mean_absolute_difference_in_changes_between_members_as_percent_of_their_mean_size": 68.8}}}, {"quantity": "the width of the film's window of self-limited growth up to 400 °C, in K (25 for each temperature in it)", "methods_and_checks": ["Our own mean-field simulations of thermal ALD on one face of the film, every 25 °C from 50 to 650 °C, with rate constants from plane-wave DFT: rev-vdW-DF2's structures and vibrations, and each functional's single points. Doses are 10 Pa of the precursor for 2 s and 100 Pa of each co-reactant for 10 s. optB88-vdW is close kin to rev-vdW-DF2, and RPBE has no dispersion, which can give a molecule a false barrier to landing. The model has only the film's own surface and buries free carbon only where a quantity says so, so it can miss the decomposition that ends a real window. It assumes that by-products never return, so that an uphill cycle can run, that a dose of Si or B limits itself, and that just one layer of a compound film can react in a cycle, and mixes freely. It also assumes that H and a co-reactant's own species don't crowd the precursor's, though in DFT's layers they do. Many windows rest on that, so a note gives rev-vdW-DF2's value with shared crowding where it differs. Each cycle has its own list of steps, whose choice can change a carbon-bearing precursor's growth hundreds of times, and decide whether there is any. A full layer can jam, since a step's products need their whole size in it, which can give a false lack of growth. Growth can be very sensitive to those sizes: making one residue 7% smaller cut one cycle's a hundredfold, and giving fragments that differ only in H their own sizes, in place of one, moved some onsets by over 200 K, in several functionals alike. Growth counts as the film's where it's near its composition, the precursor doesn't go on depositing with its residues, and no one foreign solid stays favoured, with over one atom a nm² of its foreign elements on the face, through all the doses (in unlimited growth, the precursor's) of the last cycle, or of most of the last ones where they swing. One usually is after some dose, so a real film may be impure. Growth doesn't count as self-limited where a longer dose of the precursor, or of a co-reactant with Al or Zn, was found to raise the deposit steeply, to several layers. All four functionals put every checked deposition from a halide, a carbonyl or RuO4 too far uphill, by about half of its enthalpy's mean size, so a lack of growth, or etching, may be false even where they agree. This model missed our pass mark against published processes (70% of each outcome right, and temperatures within 50 K, better than guessing their median and 75% in order). So did an earlier version, whose cases guided its changes. It ran at its own doses, on flat faces, and is fitted to no case, but wasn't built blind to any. Growth counted, self-limited or not, at any temperature that the paper tried, unless one foreign solid stayed favoured. The figures are rev-vdW-DF2's. Its new cases are too few for a pass. Of 6 processes that grew the metal, it grew it in 3, but all of those are just old cases with one more dose. In 6 that grew an oxide or a nitride, it grew no metal, but nothing else either. For 7 precursors, its temperatures of decomposition were a mean 219 K from the published ones (42% of the absolute temperature; +162 K with its sign), or 120 K (23%; +40 K) if their carbon can become graphite, against 85 K for guessing their median. Many of the published ones are only upper bounds, and one is disputed. On the old cases, which are no test of the changes, it grew the metal in 19 of the 24 that did (RPBE in 4, and rev-vdW-DF2 in 2 if every adsorbate crowds every other), and wrongly in 3 of the 11 that didn't. It was off by 78 K (16%; +58 K) in 18 lowest reported temperatures of growth, against 47 K for guessing, and by 267 K (50%; +255 K) in 8 of decomposition, or 126 K (24%; +37 K) with graphite, against 86 K. Temperatures outside 50 to 650 °C count as those ends, and without graphite 9 of the 15 precursors didn't decompose below 650 °C. Most of the processes that grew the metal burn the ligands of Ru, Rh or Ir, and none confirms the model's growth from a chloride, or of a silicide or an aluminide. The model also missed our pass mark on published processes for Co, Cu, Ni, Pt, W and four nitrides, with no silicide or aluminide among them. They were listed beforehand, but the model was then changed after runs on closely related cycles, and a few weren't calculated. In rev-vdW-DF2 it grew the metal in 13 of 15 that did (7 if every adsorbate crowds every other, and 4 in RPBE), though two of those were only a Cu precursor's own decomposition. The count stayed at 13 until more of nitrogen's steps were added, which made it 14, but that came after these results had been seen, so the gain is no test. It grew the metal in just 2 of 12 more that had been set aside as poorer tests. It grew a conducting nitride in 2 of 10 that did, and only from 450 °C. Of 28 that gave an oxide, another nitride or nothing, it wrongly grew the conductor in 11 (4 with that crowding), and nothing in 14. With O₂ or O₃ as the only co-reactant, all 12 processes of Co, Cu, Ni and W really gave oxides, but it gave the metal in 7. It was off by a mean 122 K (23% of the absolute temperature; +89 K with its sign) in 11 lowest reported temperatures of growth, most of all on the nitrides, against 79 K for guessing their median. In 11 temperatures of decomposition, many only bounds and none on Cu or Ni, it was off by 264 K (51%; +264 K), or 135 K (26%; +84 K) with graphite, against 66 K. Those figures count as 650 °C the 2 that didn't grow below that, and the 7 that didn't decompose (1 with graphite)."], "members": [{"member": "CH3OH", "note": "In the model all sites are alike, and each fragment and top has the best place that was found, so on this face every site can act as the step's edge, and the terraces have no paths of their own. As the precursor lands, a ligand already lets go of much of its hold on the metal, so its binding includes that, and its first barriers aren't those of the whole molecule. Whether a search finds such a form is partly chance, and can make similar precursors' binding differ by over 2 eV. The precursor's carbon has no sink in the model's main runs, so any that stays shuts the face, and limits the growth by assumption. A lack of deposition by the precursor alone, or a window's upper end, is therefore no sign that it's stable. In the other limit, if its carbon can also become graphite with no barrier, which may be too easy, the precursor alone first goes on depositing at 200 °C in rev-vdW-DF2. Only bare C atoms and chains become graphite, so any other fragments can jam the face, and delay that by over 100 K.", "rev-vdW-DF2": 0.0, "r²SCAN+rVV10": 0.0, "optB88-vdW": 0.0, "RPBE": 0.0}, {"member": "H2", "note": "With shared crowding, 175 K. The precursor's own deposition leaves 150 K of rev-vdW-DF2's window if its carbon can also become graphite with no barrier. At 250 °C rev-vdW-DF2 favours solid C after Rh(CH2CHCH2)(CO)2, by 1.11 eV an atom. The model keeps such atoms on top, for another dose to remove, so a real film may be less pure, or that solid. In the model all sites are alike, and each fragment and top has the best place that was found, so on this face every site can act as the step's edge, and the terraces have no paths of their own. As the precursor lands, a ligand already lets go of much of its hold on the metal, so its binding includes that, and its first barriers aren't those of the whole molecule. Whether a search finds such a form is partly chance, and can make similar precursors' binding differ by over 2 eV. The precursor's carbon has no sink in the model's main runs, so any that stays shuts the face, and limits the growth by assumption. A lack of deposition by the precursor alone, or a window's upper end, is therefore no sign that it's stable. In the other limit, if its carbon can also become graphite with no barrier, which may be too easy, the precursor alone first goes on depositing at 200 °C in rev-vdW-DF2. Only bare C atoms and chains become graphite, so any other fragments can jam the face, and delay that by over 100 K.", "rev-vdW-DF2": 350.0, "r²SCAN+rVV10": 375.0, "optB88-vdW": 275.0, "RPBE": 275.0}, {"member": "H2O", "note": "With shared crowding, 0 K. The precursor's own deposition leaves 0 K of rev-vdW-DF2's window if its carbon can also become graphite with no barrier. At 300 °C rev-vdW-DF2 favours solid C after Rh(CH2CHCH2)(CO)2, by 1.20 eV an atom. The model keeps such atoms on top, for another dose to remove, so a real film may be less pure, or that solid. In the model all sites are alike, and each fragment and top has the best place that was found, so on this face every site can act as the step's edge, and the terraces have no paths of their own. As the precursor lands, a ligand already lets go of much of its hold on the metal, so its binding includes that, and its first barriers aren't those of the whole molecule. Whether a search finds such a form is partly chance, and can make similar precursors' binding differ by over 2 eV. The precursor's carbon has no sink in the model's main runs, so any that stays shuts the face, and limits the growth by assumption. A lack of deposition by the precursor alone, or a window's upper end, is therefore no sign that it's stable. In the other limit, if its carbon can also become graphite with no barrier, which may be too easy, the precursor alone first goes on depositing at 200 °C in rev-vdW-DF2. Only bare C atoms and chains become graphite, so any other fragments can jam the face, and delay that by over 100 K.", "rev-vdW-DF2": 225.0, "r²SCAN+rVV10": 200.0, "RPBE": 150.0}, {"member": "HCOOH", "note": "With shared crowding, 0 K. The precursor's own deposition leaves 0 K of rev-vdW-DF2's window if its carbon can also become graphite with no barrier. At 375 °C rev-vdW-DF2 favours solid C after Rh(CH2CHCH2)(CO)2, by 1.14 eV an atom. The model keeps such atoms on top, for another dose to remove, so a real film may be less pure, or that solid. In the model all sites are alike, and each fragment and top has the best place that was found, so on this face every site can act as the step's edge, and the terraces have no paths of their own. As the precursor lands, a ligand already lets go of much of its hold on the metal, so its binding includes that, and its first barriers aren't those of the whole molecule. Whether a search finds such a form is partly chance, and can make similar precursors' binding differ by over 2 eV. The precursor's carbon has no sink in the model's main runs, so any that stays shuts the face, and limits the growth by assumption. A lack of deposition by the precursor alone, or a window's upper end, is therefore no sign that it's stable. In the other limit, if its carbon can also become graphite with no barrier, which may be too easy, the precursor alone first goes on depositing at 200 °C in rev-vdW-DF2. Only bare C atoms and chains become graphite, so any other fragments can jam the face, and delay that by over 100 K. Growth counts as self-limited at 600 to 650 °C in RPBE, though it's unlimited at a lower temperature. Only thresholds tell the two apart, so it may still rise in step with the dose.", "rev-vdW-DF2": 75.0, "r²SCAN+rVV10": 75.0, "RPBE": 0.0}, {"member": "N2H4", "note": "With shared crowding, 0 K. The precursor's own deposition leaves 0 K of rev-vdW-DF2's window if its carbon can also become graphite with no barrier. At 375 °C rev-vdW-DF2 favours solid C after Rh(CH2CHCH2)(CO)2, by 1.14 eV an atom. The model keeps such atoms on top, for another dose to remove, so a real film may be less pure, or that solid. In the model all sites are alike, and each fragment and top has the best place that was found, so on this face every site can act as the step's edge, and the terraces have no paths of their own. As the precursor lands, a ligand already lets go of much of its hold on the metal, so its binding includes that, and its first barriers aren't those of the whole molecule. Whether a search finds such a form is partly chance, and can make similar precursors' binding differ by over 2 eV. The precursor's carbon has no sink in the model's main runs, so any that stays shuts the face, and limits the growth by assumption. A lack of deposition by the precursor alone, or a window's upper end, is therefore no sign that it's stable. In the other limit, if its carbon can also become graphite with no barrier, which may be too easy, the precursor alone first goes on depositing at 200 °C in rev-vdW-DF2. Only bare C atoms and chains become graphite, so any other fragments can jam the face, and delay that by over 100 K.", "rev-vdW-DF2": 100.0, "RPBE": 150.0}, {"member": "NH3", "note": "With shared crowding, 0 K. The precursor's own deposition leaves 0 K of rev-vdW-DF2's window if its carbon can also become graphite with no barrier. At 375 °C rev-vdW-DF2 favours solid C after Rh(CH2CHCH2)(CO)2, by 1.14 eV an atom. The model keeps such atoms on top, for another dose to remove, so a real film may be less pure, or that solid. In the model all sites are alike, and each fragment and top has the best place that was found, so on this face every site can act as the step's edge, and the terraces have no paths of their own. As the precursor lands, a ligand already lets go of much of its hold on the metal, so its binding includes that, and its first barriers aren't those of the whole molecule. Whether a search finds such a form is partly chance, and can make similar precursors' binding differ by over 2 eV. The precursor's carbon has no sink in the model's main runs, so any that stays shuts the face, and limits the growth by assumption. A lack of deposition by the precursor alone, or a window's upper end, is therefore no sign that it's stable. In the other limit, if its carbon can also become graphite with no barrier, which may be too easy, the precursor alone first goes on depositing at 200 °C in rev-vdW-DF2. Only bare C atoms and chains become graphite, so any other fragments can jam the face, and delay that by over 100 K.", "rev-vdW-DF2": 75.0, "optB88-vdW": 0.0, "RPBE": 75.0}, {"member": "O2", "note": "With shared crowding, 0 K. The precursor's own deposition leaves 0 K of rev-vdW-DF2's window if its carbon can also become graphite with no barrier. At 350 °C rev-vdW-DF2 favours solid C after Rh(CH2CHCH2)(CO)2, by 1.16 eV an atom; and RhO2 after O2, by 0.39 eV an atom. The model keeps such atoms on top, for another dose to remove, so a real film may be less pure, or that solid. In the model all sites are alike, and each fragment and top has the best place that was found, so on this face every site can act as the step's edge, and the terraces have no paths of their own. As the precursor lands, a ligand already lets go of much of its hold on the metal, so its binding includes that, and its first barriers aren't those of the whole molecule. Whether a search finds such a form is partly chance, and can make similar precursors' binding differ by over 2 eV. The precursor's carbon has no sink in the model's main runs, so any that stays shuts the face, and limits the growth by assumption. A lack of deposition by the precursor alone, or a window's upper end, is therefore no sign that it's stable. In the other limit, if its carbon can also become graphite with no barrier, which may be too easy, the precursor alone first goes on depositing at 200 °C in rev-vdW-DF2. Only bare C atoms and chains become graphite, so any other fragments can jam the face, and delay that by over 100 K. RhO2 leaves as fast as its vapour pressure in the model allows at 350 to 425 °C in RPBE. That rate is an upper bound, and the pressure can be several powers of ten off, so any etching, onset or end of growth there is unsure. Growth counts as self-limited at 325 to 425 °C in RPBE, though it's unlimited at a lower temperature. Only thresholds tell the two apart, so it may still rise in step with the dose. At 200 °C in optB88-vdW the cycles don't settle, but swing, and their mean is given. Such swings need the model's uniform layer, and may not be real. In rev-vdW-DF2 at 50 to 75 and 325 to 650 °C the cycles leave over 1.5 units of adsorbed oxide on each nm². It's crowded by its footprint, a rough rule on which the growth can depend strongly. Near or below the simulated amounts of O*, DFT's layers rebuild the face or react, so their saturation is unsure, and a real face may go on reacting.", "rev-vdW-DF2": 150.0, "r²SCAN+rVV10": 275.0, "RPBE": 175.0}, {"member": "O2 and then H2", "note": "With shared crowding, 250 K. The precursor's own deposition leaves 150 K of rev-vdW-DF2's window if its carbon can also become graphite with no barrier. At 225 °C rev-vdW-DF2 favours solid C after Rh(CH2CHCH2)(CO)2, by 1.05 eV an atom; and RhO2 after O2, by 0.50 eV an atom. The model keeps such atoms on top, for another dose to remove, so a real film may be less pure, or that solid. In the model all sites are alike, and each fragment and top has the best place that was found, so on this face every site can act as the step's edge, and the terraces have no paths of their own. As the precursor lands, a ligand already lets go of much of its hold on the metal, so its binding includes that, and its first barriers aren't those of the whole molecule. Whether a search finds such a form is partly chance, and can make similar precursors' binding differ by over 2 eV. The precursor's carbon has no sink in the model's main runs, so any that stays shuts the face, and limits the growth by assumption. A lack of deposition by the precursor alone, or a window's upper end, is therefore no sign that it's stable. In the other limit, if its carbon can also become graphite with no barrier, which may be too easy, the precursor alone first goes on depositing at 200 °C in rev-vdW-DF2. Only bare C atoms and chains become graphite, so any other fragments can jam the face, and delay that by over 100 K. RhO2 leaves as fast as its vapour pressure in the model allows at 350 to 425 °C in RPBE. That rate is an upper bound, and the pressure can be several powers of ten off, so any etching, onset or end of growth there is unsure. Such swings need the model's uniform layer, and may not be real. Near or below the simulated amounts of O*, DFT's layers rebuild the face or react, so their saturation is unsure, and a real face may go on reacting.", "rev-vdW-DF2": 375.0, "r²SCAN+rVV10": 375.0, "optB88-vdW": 300.0, "RPBE": 300.0}, {"member": "O3", "note": "With shared crowding, 0 K. The precursor's own deposition leaves 0 K of rev-vdW-DF2's window if its carbon can also become graphite with no barrier. At 300 °C rev-vdW-DF2 favours solid C after Rh(CH2CHCH2)(CO)2, by 1.19 eV an atom; and RhO2 after O3, by 0.99 eV an atom. The model keeps such atoms on top, for another dose to remove, so a real film may be less pure, or that solid. In the model all sites are alike, and each fragment and top has the best place that was found, so on this face every site can act as the step's edge, and the terraces have no paths of their own. As the precursor lands, a ligand already lets go of much of its hold on the metal, so its binding includes that, and its first barriers aren't those of the whole molecule. Whether a search finds such a form is partly chance, and can make similar precursors' binding differ by over 2 eV. The precursor's carbon has no sink in the model's main runs, so any that stays shuts the face, and limits the growth by assumption. A lack of deposition by the precursor alone, or a window's upper end, is therefore no sign that it's stable. In the other limit, if its carbon can also become graphite with no barrier, which may be too easy, the precursor alone first goes on depositing at 200 °C in rev-vdW-DF2. Only bare C atoms and chains become graphite, so any other fragments can jam the face, and delay that by over 100 K. RhO2 leaves as fast as its vapour pressure in the model allows at 375 to 650 °C in RPBE. That rate is an upper bound, and the pressure can be several powers of ten off, so any etching, onset or end of growth there is unsure. Growth counts as self-limited at 325 to 400 °C in RPBE, though it's unlimited at a lower temperature. Only thresholds tell the two apart, so it may still rise in step with the dose. It's crowded by its footprint, a rough rule on which the growth can depend strongly. Near or below the simulated amounts of O*, DFT's layers rebuild the face or react, so their saturation is unsure, and a real face may go on reacting.", "rev-vdW-DF2": 225.0, "r²SCAN+rVV10": 225.0, "RPBE": 200.0}, {"member": "O3 and then H2", "note": "With shared crowding, 75 K. The precursor's own deposition leaves 150 K of rev-vdW-DF2's window if its carbon can also become graphite with no barrier. At 225 °C rev-vdW-DF2 favours solid C after Rh(CH2CHCH2)(CO)2, by 1.05 eV an atom; and RhO2 after O3, by 1.13 eV an atom. The model keeps such atoms on top, for another dose to remove, so a real film may be less pure, or that solid. In the model all sites are alike, and each fragment and top has the best place that was found, so on this face every site can act as the step's edge, and the terraces have no paths of their own. As the precursor lands, a ligand already lets go of much of its hold on the metal, so its binding includes that, and its first barriers aren't those of the whole molecule. Whether a search finds such a form is partly chance, and can make similar precursors' binding differ by over 2 eV. The precursor's carbon has no sink in the model's main runs, so any that stays shuts the face, and limits the growth by assumption. A lack of deposition by the precursor alone, or a window's upper end, is therefore no sign that it's stable. In the other limit, if its carbon can also become graphite with no barrier, which may be too easy, the precursor alone first goes on depositing at 200 °C in rev-vdW-DF2. Only bare C atoms and chains become graphite, so any other fragments can jam the face, and delay that by over 100 K. RhO2 leaves as fast as its vapour pressure in the model allows at 375 to 650 °C in RPBE. That rate is an upper bound, and the pressure can be several powers of ten off, so any etching, onset or end of growth there is unsure. At 175 °C in optB88-vdW; 175 °C in RPBE the cycles don't settle, but swing, and their mean is given. Such swings need the model's uniform layer, and may not be real.", "rev-vdW-DF2": 375.0, "r²SCAN+rVV10": 375.0, "optB88-vdW": 275.0, "RPBE": 375.0}]}]}